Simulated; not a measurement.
{"series": "Adsorption of B2H6 on NHx-ended nitrides", "what_changes": "the nitride", "about": "These values are gathered from the members' own records, and the series may have further members that aren't given here. A pair of members is compared in the methods that have both. The methods disagree on it if two put it in opposite orders, each by more than any stated margin, and it's otherwise too close to tell if one is within that margin. Signs are counted likewise. A percentage is null where the mean size is within the margin. Agreement between methods doesn't show that they're right.", "quantities": [{"quantity": "adsorption energy, in eV", "methods_and_checks": ["Plane-wave PAW DFT, with one adsorbate in a periodic slab's cell. A learned potential proposed the poses, r²SCAN+rVV10 relaxed the best, and the other functionals took its lowest structure, which they relaxed again on metals and left as it was elsewhere, so another form may be lower in them. Each value is for the lowest structure found in which the adsorbate stays whole, counted from the clean slab and the free adsorbate, and is negative for binding. A member that reacted in every start, or in effect in its lowest structure, is missing. Reactions weren't searched for and no barrier was calculated, so a member with no remark on a lower product may be only metastable too. Members can also differ in their cell, as each one's coverage shows, and unlike surfaces in their slab's thickness and in how fully they're ended."], "members": [{"member": "AlN(0001), with NH₂ on three in four of the top Al atoms and NH₃ on the rest", "note": "1.0 per nm²; no bond to the surface; its class is unchecked against measurements", "r²SCAN+rVV10": -0.27, "rev-vdW-DF2": -0.25, "RPBE-D3": -0.28, "HSE06-D3": -0.28, "ωB97M-V": -0.29}, {"member": "β-Si₃N₄(0001) with 6.0 NH₂ and 6.0 NH per nm²", "note": "0.7 per nm²; no bond to the surface; its class is unchecked against measurements", "r²SCAN+rVV10": -0.33, "rev-vdW-DF2": -0.3, "RPBE-D3": -0.34, "HSE06-D3": -0.35, "ωB97M-V": -0.35}, {"member": "TiN(111), with a full layer of NH in the places of the next N", "note": "1.1 per nm²; no bond to the surface; its class is unchecked against measurements", "r²SCAN+rVV10": -0.3, "rev-vdW-DF2": -0.28, "vdW-DF2": -0.27}, {"member": "GaN(0001), with NH₂ on three in four of the top Ga atoms and NH₃ on the rest", "note": "1.0 per nm²; no bond to the surface; its class is unchecked against measurements", "r²SCAN+rVV10": -0.27, "rev-vdW-DF2": -0.23, "RPBE-D3": -0.26, "HSE06-D3": -0.27, "ωB97M-V": -0.28}, {"member": "θ-TaN(0001), with a full layer of NH in the places of the next N", "note": "1.1 per nm²; no bond to the surface; its class is unchecked against measurements", "r²SCAN+rVV10": -0.31, "rev-vdW-DF2": -0.28, "vdW-DF2": -0.28}], "agreement": {"margin": 0.05, "all methods": {"on_each_member's_sign": {"agree": 5, "disagree": 0}, "on_each_pair's_order": {"agree": 1, "disagree": 0, "too_close_to_tell": 9}}, "rev-vdW-DF2 against r²SCAN+rVV10": {"on_each_member's_sign": {"agree": 5, "disagree": 0}, "on_each_pair's_order": {"agree": 1, "disagree": 0, "too_close_to_tell": 9}, "mean_difference": 0.028, "mean_absolute_difference_as_percent_of_the_mean_size": 9.5, "mean_absolute_difference_in_changes_between_members_as_percent_of_their_mean_size": null}, "RPBE-D3 against r²SCAN+rVV10": {"on_each_member's_sign": {"agree": 3, "disagree": 0}, "on_each_pair's_order": {"agree": 2, "disagree": 0, "too_close_to_tell": 1}, "mean_difference": -0.00333, "mean_absolute_difference_as_percent_of_the_mean_size": 3.4, "mean_absolute_difference_in_changes_between_members_as_percent_of_their_mean_size": null}, "HSE06-D3 against r²SCAN+rVV10": {"on_each_member's_sign": {"agree": 3, "disagree": 0}, "on_each_pair's_order": {"agree": 2, "disagree": 0, "too_close_to_tell": 1}, "mean_difference": -0.01, "mean_absolute_difference_as_percent_of_the_mean_size": 3.4, "mean_absolute_difference_in_changes_between_members_as_percent_of_their_mean_size": null}, "ωB97M-V against r²SCAN+rVV10": {"on_each_member's_sign": {"agree": 3, "disagree": 0}, "on_each_pair's_order": {"agree": 2, "disagree": 0, "too_close_to_tell": 1}, "mean_difference": -0.0167, "mean_absolute_difference_as_percent_of_the_mean_size": 5.7, "mean_absolute_difference_in_changes_between_members_as_percent_of_their_mean_size": null}, "vdW-DF2 against r²SCAN+rVV10": {"on_each_member's_sign": {"agree": 2, "disagree": 0}, "on_each_pair's_order": {"agree": 0, "disagree": 0, "too_close_to_tell": 1}, "mean_difference": 0.03, "mean_absolute_difference_as_percent_of_the_mean_size": 9.8, "mean_absolute_difference_in_changes_between_members_as_percent_of_their_mean_size": null}}}]}